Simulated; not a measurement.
{"subject": "Segregation of C to the Σ11 (113)[1-10] symmetric tilt boundary of Mo (bcc)", "series": ["Guests at the Σ11 (113)[1-10] symmetric tilt boundary of Mo (bcc), in which the guest changes", "C at the grain boundaries of Mo (bcc), in which the boundary changes", "C at the Σ11 (113)[1-10] symmetric tilt boundary of bcc metals, in which the host changes"], "method": "Plane-wave PAW r²SCAN, at a cutoff of 450 eV, with no spin–orbit coupling, zero-point energy or entropy. The periodic cell has 168 sites and one guest for every 0.99 nm² of the boundary, 10.0 Å from its images. Its size is fixed, and its second boundary, whose atoms are held, is 13.6 Å away. The learned potential PET-MAD proposed forms at the boundary from 186 starts. r²SCAN relaxed 13 of those forms, mostly the likeliest to be lowest. The perfect crystal, in a cell of 128 sites, was searched likewise. The starts had the guest both on sites and in holes, and an atom that it replaces goes to the perfect crystal. A guest beside a vacancy wasn't tried, and a large one may lie lower there. Relaxations ran to 0.015 eV/Å, looser than the program's default, on 4 k-points with a Gaussian smearing of 0.25 eV. Each energy is a single point on 22 k-points, at a smearing of 0.15 eV, with a search for lower electronic states, extrapolated to no smearing. In those the program solves a few k-points and interpolates to the rest, which isn't its default, and the search's trials take a coarser mesh. The other cells' meshes are about as dense. The other methods are such single points on r²SCAN's lowest structures, scaled to their own volume of Mo: PBEsol (390 eV, lengths × 0.9932) and RPBE (390 eV, lengths × 1.008). Neighbours are an element's atoms up to 1.25 times as far as its nearest. A segregation energy is a form's energy less that of the guest's lowest form in the perfect crystal, so a negative one means that the boundary binds it. Whether the guest would dissolve or precipitate isn't tested.", "known_errors": "In our tests on 14 cases in metals, twice the area moved the lowest segregation energy by 0.04 eV on average (6% of the mean size, and at most 0.20 eV), and the change in the work of separation by 0.05 eV on average (5% of the mean size, and at most 0.39 eV). Harder searches on other potentials found a form over 0.05 eV lower, in the bulk or at the boundary, in none of 40 random cases, and on the faces in 1 of 40.", "lab_check": "This sort missed its lab check, of segregation energies in metals. Differences between guests' enthalpies in one metal were off by 0.43 eV, or 139% of their measured size. The median of three of our higher-energy boundaries stood for a polycrystal. Ours is the lowest site's energy at 0 K, while a measurement is made hot, and averages over many sites.", "clean_boundary": {"method": "r²SCAN", "crystal": "bcc", "sigma": 11, "disorientation_deg": 50.48, "energy_J_m2": 2.032, "excess_volume_A": 0.28, "work_of_separation_J_m2": 4.6, "roomiest_hole_radius_A": 2.22, "roomiest_hole_radius_in_the_bulk_A": 1.76, "repeat_in_coincidence_cells": 1, "found_by": "A search of 5,109 trials on interatomic potentials, ranked by the learned PET-MAD, varied the grains' slide, the boundary's number of atoms and its repeat, at the crystal's composition. r²SCAN relaxed the lowest candidates, and this is the lowest of those that ended soundly, or the simplest that ties with it."}, "in_the_perfect_crystal": [{"form": "interstitial", "r²SCAN": {"nearest_site_of_the_clean_cell_A": 1.58, "guest_to_neighbours_A": {"Mo": [1.94, 1.94, 2.18, 2.18, 2.18, 2.18]}, "guest_Voronoi_volume_A3": 9.2, "largest_move_of_the_host_A": 0.37, "guest_Bader_charge_e": -1.55}}, {"form": "in place of Mo", "r²SCAN": {"site_without_the_guest": {"neighbours": "14 Mo at a mean 2.91 Å", "Voronoi_volume_A3": 15.6}, "guest_off_that_site_A": 1.31, "guest_to_neighbours_A": {"Mo": [2.12, 2.12, 2.12, 2.12, 2.12]}, "guest_Voronoi_volume_A3": 13.0, "largest_move_of_the_host_A": 0.28, "guest_Bader_charge_e": -1.35, "above_the_lowest_eV": 1.39}}], "at_the_boundary": [{"form": "interstitial, 0.2 Å from the plane", "such_places_per_nm2": 3.04, "r²SCAN": {"nearest_site_of_the_clean_cell_A": 2.11, "guest_to_neighbours_A": {"Mo": [2.12, 2.12, 2.21, 2.26, 2.28, 2.3, 2.32]}, "guest_Voronoi_volume_A3": 10.0, "largest_move_of_the_host_A": 0.25, "guest_Bader_charge_e": -1.55, "segregation_energy_eV": -3.07}}, {"form": "interstitial, 1.6 Å from the plane", "such_places_per_nm2": 3.04, "r²SCAN": {"nearest_site_of_the_clean_cell_A": 1.93, "guest_to_neighbours_A": {"Mo": [2.06, 2.12, 2.14, 2.16, 2.21, 2.21]}, "guest_Voronoi_volume_A3": 10.1, "largest_move_of_the_host_A": 0.19, "guest_Bader_charge_e": -1.52, "segregation_energy_eV": -2.12}}, {"form": "interstitial, 1.9 Å from the plane", "such_places_per_nm2": 3.04, "r²SCAN": {"nearest_site_of_the_clean_cell_A": 1.63, "guest_to_neighbours_A": {"Mo": [2.05, 2.11, 2.15, 2.16, 2.2, 2.2]}, "guest_Voronoi_volume_A3": 10.0, "largest_move_of_the_host_A": 0.45, "guest_Bader_charge_e": -1.52, "segregation_energy_eV": -2.09}}, {"form": "interstitial, 0.9 Å from the plane", "such_places_per_nm2": 6.07, "r²SCAN": {"nearest_site_of_the_clean_cell_A": 1.52, "guest_to_neighbours_A": {"Mo": [1.99, 2.01, 2.17, 2.23, 2.35]}, "guest_Voronoi_volume_A3": 11.4, "largest_move_of_the_host_A": 0.66, "guest_Bader_charge_e": -1.46, "segregation_energy_eV": -1.53}}, {"form": "interstitial, 0.6 Å from the plane", "such_places_per_nm2": 6.07, "r²SCAN": {"nearest_site_of_the_clean_cell_A": 1.65, "guest_to_neighbours_A": {"Mo": [1.99, 2.0, 2.19, 2.25, 2.32]}, "guest_Voronoi_volume_A3": 11.5, "largest_move_of_the_host_A": 0.37, "guest_Bader_charge_e": -1.45, "segregation_energy_eV": -1.44}}, {"form": "interstitial, 1.1 Å from the plane", "such_places_per_nm2": 3.04, "r²SCAN": {"nearest_site_of_the_clean_cell_A": 1.58, "guest_to_neighbours_A": {"Mo": [1.98, 2.01, 2.18, 2.19, 2.19, 2.37]}, "guest_Voronoi_volume_A3": 10.0, "largest_move_of_the_host_A": 0.4, "guest_Bader_charge_e": -1.55, "segregation_energy_eV": -1.38}}, {"form": "interstitial, 1.7 Å from the plane", "such_places_per_nm2": 6.07, "r²SCAN": {"nearest_site_of_the_clean_cell_A": 1.37, "guest_to_neighbours_A": {"Mo": [2.0, 2.05, 2.14, 2.14, 2.22, 2.26]}, "guest_Voronoi_volume_A3": 9.8, "largest_move_of_the_host_A": 0.69, "guest_Bader_charge_e": -1.55, "segregation_energy_eV": -1.34}}, {"form": "interstitial, 2.1 Å from the plane", "such_places_per_nm2": 6.07, "r²SCAN": {"nearest_site_of_the_clean_cell_A": 1.33, "guest_to_neighbours_A": {"Mo": [1.99, 2.05, 2.13, 2.14, 2.21, 2.26]}, "guest_Voronoi_volume_A3": 9.8, "largest_move_of_the_host_A": 0.73, "guest_Bader_charge_e": -1.55, "segregation_energy_eV": -1.25}}, {"form": "interstitial, 1.5 Å from the plane", "such_places_per_nm2": 3.04, "r²SCAN": {"nearest_site_of_the_clean_cell_A": 1.53, "guest_to_neighbours_A": {"Mo": [1.97, 2.0, 2.17, 2.19, 2.19, 2.38]}, "guest_Voronoi_volume_A3": 10.0, "largest_move_of_the_host_A": 0.47, "guest_Bader_charge_e": -1.54, "segregation_energy_eV": -1.23}}, {"form": "interstitial, 0.2 Å from the plane", "such_places_per_nm2": 3.04, "r²SCAN": {"nearest_site_of_the_clean_cell_A": 1.87, "guest_to_neighbours_A": {"Mo": [2.05, 2.05, 2.08, 2.09, 2.21, 2.21]}, "guest_Voronoi_volume_A3": 9.6, "largest_move_of_the_host_A": 0.19, "guest_Bader_charge_e": -1.54, "segregation_energy_eV": -1.19}}, {"form": "interstitial, 2.6 Å from the plane", "such_places_per_nm2": 3.04, "r²SCAN": {"nearest_site_of_the_clean_cell_A": 1.49, "guest_to_neighbours_A": {"Mo": [1.99, 2.03, 2.11, 2.14, 2.17, 2.18]}, "guest_Voronoi_volume_A3": 9.4, "largest_move_of_the_host_A": 0.49, "guest_Bader_charge_e": -1.59, "segregation_energy_eV": -1.11}}], "lowest_form": {"segregation_energy_eV": {"r²SCAN": -3.07, "PBEsol": -3.05, "RPBE": -2.78}, "agreement": "The methods agree on the sign. In r²SCAN, PBEsol and RPBE the boundary binds the guest. They span 0.29 eV, or 9% of the largest."}, "cohesion": {"method": "The cell is parted at the weakest cut that was found for the clean boundary (others may be as weak) by 13 Å of vacuum, with a dipole correction, and relaxed. The change in the work of separation is the guest's energy on the faces less that in its lowest form at the boundary (Rice and Wang's measure), so a positive one strengthens it and a negative one embrittles it. This is ideal brittle parting, with no plasticity, and it matters only as far as the guest gathers there. r²SCAN relaxed 6 of the potential's forms on the faces.", "lab_check": "This sort passed its lab check, of the sign of a guest's effect on cohesion in metals. Most of those measurements are loose, and the size of the change is unchecked.", "with_the_guest_in_its_lowest_form_on_or_just_under_either_face": {"form": "in place of Mo, 0.8 Å beneath the outermost plane of a face, though open to the vacuum", "r²SCAN": {"site_without_the_guest": {"neighbours": "5 Mo at a mean 2.65 Å"}, "guest_off_that_site_A": 0.88, "guest_to_neighbours_A": {"Mo": [2.09, 2.16, 2.19, 2.19, 2.21]}, "largest_move_of_the_host_A": 0.13, "guest_Bader_charge_e": -1.41, "change_in_work_function_eV": 0.06, "segregation_energy_eV": -2.41}, "change_in_work_of_separation_eV_per_guest": {"r²SCAN": 0.66, "PBEsol": 0.73, "RPBE": 0.6}, "at_this_coverage": {"r²SCAN": {"J_m2": 0.11, "percent_of_the_clean_work": 2.3}}, "agreement": "The methods agree on the sign. In r²SCAN, PBEsol and RPBE it raises the work of separation of the boundary. They span 0.13 eV, or 18% of the largest."}, "with_the_guest_left_where_that_cut_finds_it": {"form": "added, 0.3 Å beneath the outermost plane of a face", "r²SCAN": {"guest_to_neighbours_A": {"Mo": [2.12, 2.16, 2.16, 2.2, 2.21]}, "largest_move_of_the_host_A": 0.21, "guest_Bader_charge_e": -1.38, "change_in_work_function_eV": 0.07, "segregation_energy_eV": -2.2}, "change_in_work_of_separation_eV_per_guest": {"r²SCAN": 0.87, "PBEsol": 0.93, "RPBE": 0.8}, "at_this_coverage": {"r²SCAN": {"J_m2": 0.14, "percent_of_the_clean_work": 3.1}}, "agreement": "The methods agree on the sign. In r²SCAN, PBEsol and RPBE it raises the work of this parting, which isn't the easiest. They span 0.13 eV, or 14% of the largest."}}, "structure": {"about": "The lowest form at the boundary, relaxed in r²SCAN, in Å, from the guest outwards. The boundary is normal to z.", "cell": [[6.684, 7.389, 0.0], [-6.684, 7.389, 0.0], [0.0, 0.0, 27.151]], "atoms": "C 0.00 0.00 0.00; Mo 2.12 0.08 0.01; Mo -2.12 0.08 0.01; Mo 0.00 2.21 0.00; Mo 0.00 -1.73 -1.44; Mo 0.00 -1.76 1.44; Mo 0.00 0.83 2.15; Mo 0.00 0.87 -2.15; Mo 2.27 -2.58 0.00; Mo -2.27 -2.58 0.00; Mo -2.23 -1.10 -2.89; Mo 2.23 -1.10 -2.89; Mo 2.23 -1.14 2.89; Mo -2.23 -1.14 2.89; Mo -2.23 2.89 1.30; Mo 2.23 2.89 1.30; Mo -2.23 2.92 -1.30; Mo 2.23 2.92 -1.30; Mo 2.22 1.53 3.50; Mo -2.22 1.53 3.50; Mo 0.00 -0.44 -4.40; Mo 0.00 -0.50 4.40; Mo 2.22 1.58 -3.51; Mo -2.22 1.58 -3.51; Mo 0.00 3.63 2.58; Mo 0.00 3.67 -2.58; Mo 0.00 -4.50 -1.29; Mo 0.00 -4.52 1.28; Mo -4.43 2.07 -0.01; Mo 4.43 2.07 -0.01; Mo 0.00 4.94 0.01; Mo 4.45 -1.74 -1.46; Mo -4.45 -1.74 -1.46; Mo 4.45 0.81 2.15; Mo -4.45 -1.78 1.47; Mo 4.45 -1.78 1.47; Mo -4.45 0.81 2.15; Mo 0.00 -3.07 -3.96; Mo 4.45 0.85 -2.17; Mo -4.45 0.85 -2.17; Mo 0.00 -3.12 3.96; Mo -2.22 -3.74 -2.57; Mo 2.22 -3.74 -2.57; Mo -2.22 -3.79 2.57; Mo 2.22 -3.79 2.57; Mo 0.00 2.23 4.91; Mo 0.00 2.29 -4.91; Mo 2.22 0.18 5.82; Mo -2.23 0.18 5.82; Mo -2.23 4.28 3.96; Mo 2.23 4.28 3.96; Mo 2.22 0.24 -5.83; Mo -2.23 0.24 -5.83; Mo 2.23 4.33 -3.96; Mo -2.23 4.33 -3.96; Mo 4.45 -0.43 -4.40; Mo 4.45 -0.49 4.40; Mo -4.46 -0.43 -4.40; Mo -4.46 -0.49 4.40; Mo 2.23 -2.43 -5.37; Mo -2.23 -2.43 -5.37; Mo 2.23 -2.49 5.37; Mo -2.23 -2.49 5.37; Mo 0.00 -5.81 -3.51; Mo 0.00 -5.86 3.49; Mo 0.00 6.26 2.89; Mo 0.00 6.31 -2.88; Mo 4.45 2.23 4.91; Mo -4.46 2.23 4.91; Mo 0.00 -1.76 -6.79; Mo 4.45 2.29 -4.92; Mo -4.45 2.29 -4.92; Mo 0.00 -1.83 6.79; Mo 0.00 -7.25 0.10; Mo 2.22 2.87 6.31; Mo -2.23 2.87 6.31; Mo 0.00 4.91 5.38; Mo 2.22 2.94 -6.31; Mo -2.23 2.94 -6.31; Mo 0.00 4.97 -5.38; Mo 0.00 0.86 7.27; Mo 0.00 0.93 -7.27; Mo 0.00 -4.44 -6.31; Mo 0.00 -4.51 6.31; Mo 4.45 -1.76 -6.79; Mo -4.46 -1.76 -6.79; Mo 4.45 -1.83 6.79; Mo -4.46 -1.83 6.79; Mo 0.00 3.56 7.76; Mo 0.00 3.63 -7.76; Mo 4.45 0.86 7.27; Mo -4.46 0.86 7.27; Mo 2.23 -1.09 -8.21; Mo -2.23 -1.09 -8.21; Mo 4.45 0.93 -7.27; Mo -4.46 0.93 -7.27; Mo 2.23 -1.17 8.21; Mo -2.23 -1.17 8.21; Mo 2.23 -3.76 -7.76; Mo -2.23 -3.76 -7.76; Mo 2.23 -3.83 7.76; Mo -2.23 -3.83 7.76; Mo 2.23 1.50 8.67; Mo -2.23 1.50 8.67; Mo 2.23 1.59 -8.68; Mo -2.23 1.59 -8.69; Mo 0.00 -7.14 -5.83; Mo 0.00 -7.21 5.82; Mo 0.00 -0.45 -9.61; Mo 0.00 -0.54 9.63; Mo 0.00 -3.09 -9.19; Mo 0.00 -3.17 9.18; Mo 0.00 6.22 8.21; Mo 0.00 2.21 10.08; Mo 0.00 6.30 -8.21; Mo 2.23 4.22 9.18; Mo -2.23 4.22 9.18; Mo 0.00 2.30 -10.10; Mo 2.23 4.30 -9.19; Mo -2.23 4.30 -9.19; Mo 0.00 -5.80 -8.69; Mo 0.00 -5.88 8.67; Mo 4.45 -0.45 -9.61; Mo -4.46 -0.45 -9.61; Mo 4.45 -0.54 9.63; Mo -4.46 -0.54 9.63; Mo 2.22 -2.42 -10.67; Mo -2.23 -2.42 -10.67; Mo 2.22 -2.51 10.72; Mo 2.22 0.22 -11.01; Mo -2.23 -2.51 10.72; Mo -2.23 0.22 -11.01; Mo 2.23 0.13 11.01; Mo -2.23 0.13 11.01; Mo 4.45 2.21 10.08; Mo -4.46 2.21 10.08; Mo 4.45 2.30 -10.10; Mo -4.46 2.30 -10.10; Mo 0.00 4.97 -10.67; Mo 0.00 4.88 10.72; Mo 2.23 2.94 11.42; Mo -2.23 2.94 11.42; Mo 2.22 3.02 -11.47; Mo -2.23 3.02 -11.47; Mo 0.00 -1.78 -12.09; Mo 0.00 -4.45 11.42; Mo 0.00 -4.37 -11.47; Mo 0.00 -1.87 12.14; Mo 0.00 0.87 12.28; Mo 0.00 0.93 -12.29; Mo 4.45 -1.78 -12.09; Mo -4.46 -1.78 -12.09; Mo 4.45 -1.87 12.14; Mo -4.46 -1.87 12.14; Mo 4.45 0.87 12.28; Mo -4.46 0.87 12.28; Mo 4.45 0.93 -12.29; Mo -4.46 0.93 -12.29; Mo 0.00 -7.17 -11.01; Mo 0.00 -7.26 11.01; Mo 2.23 -1.10 -13.55; Mo -2.23 -1.10 -13.55; Mo 0.00 3.65 -13.35; Mo 2.23 1.68 13.55; Mo -2.23 1.68 13.55; Mo 2.23 -3.74 -13.35; Mo -2.23 -3.74 -13.35; Mo 0.00 -5.71 13.55; Mo 0.00 6.29 -13.55"}, "run_times": ["relaxations with the learned potential PET-MAD, which propose the guest's sites, 3 runs (128 to 168 atoms): 76 to 610 s each on 16 vCPUs (AMD EPYC, Intel Xeon).", "r²SCAN relaxation, 3 runs (128 to 129 atoms): 161 to 282 s each on 8 vCPUs (AMD EPYC).", "r²SCAN single point, with a search for lower electronic states, in the DFT code, 2 runs (128 to 168 atoms): 340 to 1,569 s each on 16 vCPUs (AMD EPYC).", "r²SCAN single point, with a search for lower electronic states, in the DFT code, 15 runs (129 to 169 atoms): 35 to 131 s each on one H200.", "r²SCAN single point, with a search for lower electronic states, in the DFT code (128 atoms): 37 s on one H100.", "PBEsol stresses of the perfect crystal, for its lattice, in the DFT code (1 atoms): 5 s on 16 vCPUs (AMD EPYC).", "PBEsol single point, with a search for lower electronic states, in the DFT code (129 atoms): 225 s on 16 vCPUs (AMD EPYC).", "PBEsol single point, with a search for lower electronic states, in the DFT code, 6 runs (128 to 169 atoms): 23 to 49 s each on one H200.", "RPBE stresses of the perfect crystal, for its lattice, in the DFT code (1 atoms): 4 s on 16 vCPUs (AMD EPYC).", "RPBE single point, with a search for lower electronic states, in the DFT code (129 atoms): 192 s on 16 vCPUs (AMD EPYC).", "RPBE single point, with a search for lower electronic states, in the DFT code, 6 runs (128 to 169 atoms): 22 to 48 s each on one H200.", "r²SCAN relaxation, 21 runs (167 to 169 atoms): 340 to 1,528 s each on 16 vCPUs (AMD EPYC, Intel Xeon).", "r²SCAN relaxation, 15 runs (168 to 169 atoms): 16 to 32 s each on one H200."]}